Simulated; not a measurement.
{"formula": "Ga6GeTe10", "space_group": "C2", "property": "effective masses", "method": {"name": "r²SCAN+rVV10 without spin–orbit coupling or phonons, as the bare bands' conductivity masses, averaged over each edge's carriers at 300 K", "program": "The DFT code and BoltzTraP2 26.3.1", "known_error": "In our tests against HSE06 with spin–orbit coupling, r²SCAN's mean masses were 8% off for the electrons of 12 semiconductors and 13% off for the holes of nine, which were mostly too light."}, "notes": ["A carrier's mass is the harmonic mean over directions.", "The distance to the next band is the least at one k-point, among the states within 0.1 eV of the edge.", "Spin–orbit coupling on its heavy atoms can change the masses markedly.", "Coordinates of k are in the reciprocal axes of the conventional cell.", "The remaining notes are on the crystal's structure and ground state.", "Without spin–orbit coupling, a narrow gap in r²SCAN+rVV10 of a compound of Sb, Te, Hg or Tl can be too wide as well as too narrow.", "With spin–orbit coupling a gap in r²SCAN+rVV10 is usually too narrow, so it needn't be nearer the real one than the gap without."], "caution": "The crystal's structure or ground state is in some doubt; see the notes after the results.", "values": {"electron_mass_mₑ": 0.44, "electron_masses_by_direction_mₑ": {"along b": 0.27, "at 3° from [10−1]": 0.43, "at 23° from [101]": 1.3}, "electron_density_of_states_mass_mₑ": 1.2, "effective_density_of_conduction_states_at_300_K_per_cm3": 3.3e+19, "conduction_bottom_at": "near k = (0.07, 0.55, −0.25)", "distance_to_the_next_conduction_band_eV": 0.13, "hole_mass_mₑ": 0.95, "hole_masses_by_direction_mₑ": {"along b": 0.64, "at 7° from c": 0.84, "at 7° from the normal to the bc plane": 2.5}, "hole_density_of_states_mass_mₑ": 1.4, "effective_density_of_valence_states_at_300_K_per_cm3": 4e+19, "valence_top_at": "near k = (0, 0.41, 0)", "distance_to_the_next_valence_band_eV": 0.06}, "structure": {"cell": {"a": 14.558, "b": 14.305, "c": 10.176, "beta": 90.04}, "sites": [["Ga", "4c", 0.0408, 0, 0.1661], ["Ga", "4c", 0.0448, 0.4883, 0.6701], ["Ga", "4c", 0.1394, 0.7993, 0.9295], ["Ga", "4c", 0.2078, 0.4187, 0.3779], ["Ga", "4c", 0.2192, 0.1357, 0.3379], ["Ga", "4c", 0.2481, 0.369, 0.7487], ["Ge", "4c", 0.1373, 0.6525, 0.2547], ["Te", "2a", 0, 0.6949, 0], ["Te", "2b", 0, 0.6164, 0.5], ["Te", "4c", 0.059, 0.1705, 0.242], ["Te", "4c", 0.0864, 0.8756, 0.3406], ["Te", "4c", 0.0992, 0.4583, 0.1786], ["Te", "4c", 0.1184, 0.3335, 0.5691], ["Te", "4c", 0.1281, 0.9817, 0.9336], ["Te", "4c", 0.1704, 0.7841, 0.6714], ["Te", "4c", 0.1822, 0.5331, 0.8286], ["Te", "4c", 0.2085, 0.0791, 0.5864], ["Te", "4c", 0.2252, 0.2359, 0.923]], "relaxed_in": "r²SCAN+rVV10", "starting_structure": "a guess, made by putting other elements into another crystal's structure, and relaxing or resizing it with learned potentials"}, "ground_state": {"method": "r²SCAN+rVV10", "program": "dft", "energy_above_hull_meV_per_atom": 6, "magnetic_order": "none"}, "notes_on_the_results": {"notes": ["The remaining notes are on the crystal's structure and ground state.", "The ground state's band edges weren't searched for again with spin–orbit coupling, so its gap with that may be too wide."]}, "run_times": {"this_property": ["r²SCAN+rVV10 single point with band energies, 7 runs (34 atoms, 12 k-points): from 19 s (bands at 2 k-points) to 11 min (bands at 320 k-points) on 16 vCPUs (Intel Xeon), summing to 42 min.", "BoltzTraP2, band interpolation and Boltzmann transport (34 atoms, 7 bands, 616 irreducible k-points): 11 s on 4 vCPUs (AMD EPYC).", "Together these used 11 vCPU-hours."]}}